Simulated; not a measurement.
{"series": "Paramagnetic pairs with O on a site of P in zinc-blende GaP, at the charge +1", "what_changes": "its partner (a small v is a vacancy)", "about": "These values are gathered from the members' own records, and the series may have further members that aren't given here. A pair of members is compared in the methods that have both. The methods disagree on it if two put it in opposite orders, each by more than any stated margin, and it's otherwise too close to tell if one is within that margin. Signs are counted likewise. A percentage is null where the mean size is within the margin. Agreement between methods doesn't show that they're right.", "quantities": [{"quantity": "the principal hyperfine coupling of ⁶⁹Ga, for the shell and along the axis where it's largest in HSE06, in MHz", "methods_and_checks": ["These are calculated by DFT in VASP, in HSE06, a dielectric-dependent PBE0, r²SCAN and PBEsol, all at HSE06's static structure, with no spin–orbit coupling. Even in the hybrids, a small isotropic part can be off by tens of per cent or more for that reason, as each record's tests on radicals show. Each cell has one k-point. For the same spin density a coupling goes as 1/S. Against measured couplings, HSE06's median error in size was 7% for nuclei other than transition-metal guests' own, which passed our check, and 39% for those, which missed it: d³ and d⁵ ions were too small, and the d⁷ and d⁸ ions of Co, Ni and Cu too large."], "members": [{"member": "H_i, S = 1/2", "note": "never the lowest charge", "HSE06": 975.0, "DD-PBE0": 861.0, "r²SCAN": 920.0, "PBEsol": 716.0}, {"member": "S_P, S = 1/2", "note": "never the lowest charge", "HSE06": 2818.0, "DD-PBE0": 2584.0, "r²SCAN": 2729.0, "PBEsol": 2236.0}, {"member": "Si_Ga, S = 1/2", "note": "never the lowest charge", "HSE06": 689.0, "DD-PBE0": 649.0, "r²SCAN": 712.0, "PBEsol": 577.0}, {"member": "Te_P, S = 1/2", "note": "never the lowest charge", "HSE06": 1812.0, "DD-PBE0": 1602.0, "r²SCAN": 1778.0, "PBEsol": 1321.0}], "agreement": {"margin": 1.0, "all methods": {"on_each_member's_sign": {"agree": 4, "disagree": 0}, "on_each_pair's_order": {"agree": 6, "disagree": 0}}, "DD-PBE0 against HSE06": {"on_each_member's_sign": {"agree": 4, "disagree": 0}, "on_each_pair's_order": {"agree": 6, "disagree": 0}, "mean_difference": -150.0, "mean_absolute_difference_as_percent_of_the_mean_size": 9.5, "mean_absolute_difference_in_changes_between_members_as_percent_of_their_mean_size": 9.4}, "r²SCAN against HSE06": {"on_each_member's_sign": {"agree": 4, "disagree": 0}, "on_each_pair's_order": {"agree": 6, "disagree": 0}, "mean_difference": -38.8, "mean_absolute_difference_as_percent_of_the_mean_size": 3.2, "mean_absolute_difference_in_changes_between_members_as_percent_of_their_mean_size": 4.9}, "PBEsol against HSE06": {"on_each_member's_sign": {"agree": 4, "disagree": 0}, "on_each_pair's_order": {"agree": 6, "disagree": 0}, "mean_difference": -361.0, "mean_absolute_difference_as_percent_of_the_mean_size": 22.9, "mean_absolute_difference_in_changes_between_members_as_percent_of_their_mean_size": 22.7}}}, {"quantity": "the principal hyperfine coupling of ³¹P, for the shell and along the axis where it's largest in HSE06, in MHz", "methods_and_checks": ["These are calculated by DFT in VASP, in HSE06, a dielectric-dependent PBE0, r²SCAN and PBEsol, all at HSE06's static structure, with no spin–orbit coupling. Even in the hybrids, a small isotropic part can be off by tens of per cent or more for that reason, as each record's tests on radicals show. Each cell has one k-point. For the same spin density a coupling goes as 1/S. Against measured couplings, HSE06's median error in size was 7% for nuclei other than transition-metal guests' own, which passed our check, and 39% for those, which missed it: d³ and d⁵ ions were too small, and the d⁷ and d⁸ ions of Co, Ni and Cu too large."], "members": [{"member": "H_i, S = 1/2", "note": "never the lowest charge", "HSE06": 77.0, "DD-PBE0": 70.0, "r²SCAN": 87.9, "PBEsol": 60.6}, {"member": "S_P, S = 1/2", "note": "never the lowest charge", "HSE06": 182.0, "DD-PBE0": 169.0, "r²SCAN": 188.0, "PBEsol": 151.0}, {"member": "Si_Ga, S = 1/2", "note": "never the lowest charge", "HSE06": 69.2, "DD-PBE0": 64.3, "r²SCAN": 75.9, "PBEsol": 56.4}, {"member": "Te_P, S = 1/2", "note": "never the lowest charge", "HSE06": 110.0, "DD-PBE0": 97.4, "r²SCAN": 117.0, "PBEsol": 78.5}], "agreement": {"margin": 1.0, "all methods": {"on_each_member's_sign": {"agree": 4, "disagree": 0}, "on_each_pair's_order": {"agree": 6, "disagree": 0}}, "DD-PBE0 against HSE06": {"on_each_member's_sign": {"agree": 4, "disagree": 0}, "on_each_pair's_order": {"agree": 6, "disagree": 0}, "mean_difference": -9.38, "mean_absolute_difference_as_percent_of_the_mean_size": 8.6, "mean_absolute_difference_in_changes_between_members_as_percent_of_their_mean_size": 8.1}, "r²SCAN against HSE06": {"on_each_member's_sign": {"agree": 4, "disagree": 0}, "on_each_pair's_order": {"agree": 6, "disagree": 0}, "mean_difference": 7.65, "mean_absolute_difference_as_percent_of_the_mean_size": 7.0, "mean_absolute_difference_in_changes_between_members_as_percent_of_their_mean_size": 4.0}, "PBEsol against HSE06": {"on_each_member's_sign": {"agree": 4, "disagree": 0}, "on_each_pair's_order": {"agree": 6, "disagree": 0}, "mean_difference": -22.9, "mean_absolute_difference_as_percent_of_the_mean_size": 20.9, "mean_absolute_difference_in_changes_between_members_as_percent_of_their_mean_size": 19.0}}}]}